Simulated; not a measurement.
{"reaction": "BI(CH3)2 + HI → BI2CH3 + CH4", "what": "Protolysis in the gas: the I of HI takes the place of CH3 on B, and that leaves with its H.", "about": "One reaction of two uncharged molecules in the gas. The first is a precursor for atomic layer or chemical vapour deposition, a fragment of one or the product of its earlier exchanges, and the other a co-reactant, etchant, by-product or radical that it may meet. Such reactions run where doses overlap, and are only analogues of those on a surface. The reaction was listed by rule, so the same pair may react faster in another way, and its molecules may never have been made. Each is taken as a monomer, though some, such as BH3 and many of Al's, dimerise. Formulas show which atoms are joined, and no multiple bonds.", "method": {"program": "PySCF 2.15.1, in Gaussian basis sets with density fitting. Elements beyond Kr have scalar-relativistic core potentials, and lighter ones no relativity.", "search": "The learned potential OrbMol-v2 searched each molecule's shapes, conformers and spins. It sought the path from random guesses with the bonds half made, and by drawing the free molecules together, and followed each saddle down on both sides. Isomers of one complex are taken to interconvert freely.", "structures": "The lowest few forms of each molecule and the lowest path's saddles were relaxed in ωB97X-D3(BJ), in def2-TZVP with def2-SVP on C and H. So were that path's intermediates, and the reactants' complex and the deepest one where the potential binds them by over 34 kJ/mol, in one whole spin. That functional also gave the harmonic vibrations (by finite differences), the dipoles, the Mayer bond orders and the Hirshfeld charges, whose free atoms are spherical, spin-restricted Hartree–Fock ones.", "energies": "Single points on those structures in def2-TZVPD, with no counterpoise correction. ωB97M-V is the main method, and each molecule has the spin that is lowest in it. Open shells are unrestricted, and so is a singlet saddle, pair's complex or molecule with a partly filled d shell, where ωB97X-D3(BJ) finds that lower. Those states were tested for stability only in that functional, from which the others start. The d⁰ molecules of Cr, Ru and Os were tested too, unless a doubt says otherwise, but are taken as open shells only where all four functionals prefer that by 8 kJ/mol or more, since exact exchange favours it. Other singlet molecules are restricted and untested. r²SCAN has no exact exchange, and usually puts barriers too low. Spin–orbit coupling is left out, but for the levels of free O, OH and halogen atoms, which are from separate first-order PBE0 runs in our DFT code.", "CCSD(T)": "On restricted Hartree–Fock orbitals with a frozen core, in def2-TZVPP, plus MP2's change on going to def2-QZVPP. It isn't extrapolated to a complete basis. Transition metals' outer s and p shells, and the d shells of Ga to Br and In to I, are correlated in these valence bases with no counterpoise correction, which overbinds their saddles and complexes (by up to 26 kJ/mol, or 39%, in a few tests in MP2).", "thermal_terms": "Ideal gases at 1 bar, of rigid rotors with unscaled harmonic vibrations, each in one conformer. The entropy of modes under about 100 cm⁻¹ is damped by Grimme's formula. All the methods share these terms.", "rates": "Transition-state theory from the free reactants over each saddle, with Eckart's tunnelling. That is in series with their meeting, as hard spheres 5 Å across, and with the products' parting, by detailed balance with such a meeting (or for a single product, with its falling apart at kT/h). They're forward rates, in the limit of high pressure, with any complex in a steady state. An error of 10 kJ/mol changes one eightfold at 300 °C. The shared entropies' error can be tenfold too, and isn't in the spread."}, "known_errors": ["Against measurements on small molecules, ωB97M-V missed three of our five marks. Its reaction enthalpies are off by 7 kJ/mol on average (8%) in 27 cases with no transition metal, which passed, and by 20 (24%) in 14 with one, which missed. Its 16 rates of abstraction are off threefold on average, which passed. Its 12 other rates are off twentyfold, and their changes between like cases by 106%, which missed. The worst are its only two of transition metals: Ti(NMe2)4 with NH3 is ten million times too slow, for no known reason, and Fe(CO)4 with H2, which changes spin, 20,000 times too fast. Its 20 activation energies are off by 7 kJ/mol (42%), which missed. In that order CCSD(T), which lacks that Ti case, is off by 6%, 16%, elevenfold, eightfold and 21%. Four more cases have no calculated rate. Nearly all the rates are of silanes and germanes, and none is of Mo, W, Ru, Rh or Ir, nor of an exchange between centres, a silylation, an addition to an oxo or a transfer of O.", "In 47 random cases with a rate, most of them small, a separate search from other random starts gave one over ten times higher in 1 (2%), by 300,000 times, and over ten times lower in 2.", "DFT refines only the potential's lowest saddle for a stage, unless that fails. "], "molecules": {"BI(CH3)2": {"spin": "singlet", "reacting_bonds": ["B–C 1.56 Å, order 1.22"], "charges_e": ["B +0.16"], "dipole_D": 2.05, "symmetry_number": 2}, "HI": {"spin": "singlet", "reacting_bonds": ["H–I 1.61 Å, order 0.99"], "dipole_D": 0.51, "symmetry_number": 1}, "BI2CH3": {"spin": "singlet", "reacting_bonds": ["B–I 2.11 Å, order 1.31"], "charges_e": ["B +0.09"], "dipole_D": 1.39, "symmetry_number": 1}, "CH4": {"spin": "singlet", "reacting_bonds": ["H–C 1.10 Å, order 1.00"], "dipole_D": 0.0, "symmetry_number": 12}}, "reaction_enthalpy_at_298_K_kJ_mol": {"ωB97M-V": -44.9, "PW6B95-D3(BJ)": -53.5, "PBE0-D3(BJ)": -50.8, "r²SCAN-D4": -51.6, "CCSD(T)": -54.2, "range": "9.3 kJ/mol, 18% of their mean size", "signs": "agree"}, "of_which_zero_point_kJ_mol": 8.3, "reaction_entropy_at_298_K_J_mol_K": -7.6, "ωB97M-V_reaction_free_energy_at_1_bar_kJ_mol": {"100 °C": -42.0, "200 °C": -41.1, "300 °C": -40.0, "400 °C": -38.7}, "paths": [{"whole_spin": "singlet", "tries": 192, "path": "The lowest found. A lower one may exist.", "stages": [{"saddle_between": "the reactants' complex and the products' complex, by descents in DFT", "imaginary_mode_cm-1": "899i", "enthalpy_over_the_free_reactants_at_298_K_kJ_mol": {"ωB97M-V": 98.2, "PW6B95-D3(BJ)": 87.7, "PBE0-D3(BJ)": 73.2, "r²SCAN-D4": 76.7, "CCSD(T)": 89.3, "range": "25.0 kJ/mol, 29% of their mean size", "signs": "agree"}, "of_which_zero_point_kJ_mol": 6.6, "entropy_at_298_K_J_mol_K": -159.1, "parting": ["B–C 1.71 Å, order 0.85", "H–I 1.86 Å, order 0.47"], "forming": ["B–I 2.50 Å, order 0.61", "H–C 1.46 Å, order 0.28"], "other_bonds_between_the_two": ["B–H 1.42 Å, order 0.25"], "charge_on_the_first_reactants_atoms_e": -0.04, "structure_Å": "C 0.00 0.00 0.00; H 0.04 -1.10 0.03; H 1.01 0.39 0.18; H -0.36 0.28 -1.00; B -1.08 0.11 1.32; C -0.43 -0.29 2.70; H -0.20 -1.37 2.68; H 0.51 0.26 2.89; H -1.11 -0.11 3.54; I -3.01 -0.71 0.76; I -1.45 2.58 1.50; H -0.62 1.20 0.54"}]}], "rates": {"°C": [100, 200, 300, 400], "log10_rate_constant_cm3_per_molecule_and_s": {"ωB97M-V": [-28.2, -25.2, -23.2, -21.7], "PW6B95-D3(BJ)": [-26.7, -24.0, -22.2, -20.9], "PBE0-D3(BJ)": [-24.7, -22.4, -20.9, -19.8], "r²SCAN-D4": [-25.2, -22.8, -21.2, -20.0], "CCSD(T)": [-27.0, -24.2, -22.3, -21.0], "range": [3.5, 2.8, 2.3, 1.9]}, "ωB97M-V_log10_chance_per_collision": [-18.6, -15.6, -13.7, -12.2], "ωB97M-V_limited_at_300_°C_by": "a saddle", "ωB97M-V_tunnelling_factor_at_the_highest_saddle": [1.7, 1.4, 1.3, 1.2]}, "run_times": ["search over shapes, conformers and spins, with the learned potential OrbMol-v2, 4 runs (2 to 10 atoms): 7 to 25 s each on 4 vCPUs (AMD EPYC, Intel Xeon).", "ωB97X-D3(BJ) relaxations and vibrations, and single points in four functionals, in PySCF, 3 runs (2 to 10 atoms): 11 to 226 s each on 4 vCPUs (AMD EPYC, Intel Xeon).", "ωB97X-D3(BJ) relaxations and vibrations, and single points in four functionals, in PySCF (7 atoms): 131 s on 8 vCPUs (AMD EPYC).", "search for a reaction's path, with the learned potential OrbMol-v2, 2 runs (12 atoms): 285 to 418 s each on 16 vCPUs (AMD EPYC).", "ωB97X-D3(BJ) saddle search and vibrations, and single points in four functionals, in PySCF (12 atoms): 821 s on 8 vCPUs (AMD EPYC).", "CCSD(T) in a triple-zeta basis, and MP2 in that and a quadruple-zeta one, in PySCF (12 atoms): 1,083 s on 16 vCPUs (Intel Xeon).", "CCSD(T) in a triple-zeta basis, and MP2 in that and a quadruple-zeta one, in PySCF, 2 runs (7 to 10 atoms): 378 to 408 s each on 8 vCPUs (AMD EPYC).", "CCSD(T) in a triple-zeta basis, and MP2 in that and a quadruple-zeta one, in PySCF, 2 runs (2 to 5 atoms): 5 to 7 s each on 4 vCPUs (AMD EPYC)."]}